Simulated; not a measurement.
{"what": "One F atom of 25 eV hits Si(100)-(2×1), with one F on each dimer atom, along the normal, as an ion from a plasma would", "aimed_at": "a point 0.1 Å from the highest Si atom", "series": "Other records change one of the energy, the projectile, the angle, the aim and the surface.", "method": "Born–Oppenheimer dynamics on r²SCAN forces from plane-wave PAW DFT in VASP, at a cutoff of 400 eV, with the PAW files Si_GW, H_GW and F_GW_new, the Γ point, Gaussian smearing of 0.08 eV and no dipole correction. Our script moved the atoms by velocity Verlet, with a varying time step. The slab was relaxed in r²SCAN, to forces of 0.02 eV/Å, and starts at rest, with no thermal or zero-point motion. The F arrives as a neutral atom with 25 eV far from the surface, and stands for an ion that has been neutralised on its way in. It starts spin-polarised, and the total spin is free to change. The atoms at the slab's back are on weak springs, with friction and a mass of at least 16 daltons, so that they take up the shock as a deep solid would. Atoms over 6.1 Å to the side of the first contact have a weaker friction, which takes up what would have spread sideways, unless the projectile has touched them or they're off their sites. Spin-polarised states are tried as atoms come loose. They're also tried every 70 steps while a bond is broken. From 412 fs on, up to 32 more trials come every four steps while a recoil of B, C, N, O, S, Se, Mo or W that has been torn from its bonds has no moment, or has come back with a high spin (when a lower one is tried), and up to 20 of them every ten steps while a bond is broken and there's no spin. A torn recoil counts as loose. If a trial's state is lower, and the atom or group that gains the moment is loose, that gets the difference back as motion, having been pulled back by too high a state. Otherwise the difference is lost. Whatever comes clear of the slab is taken out of the cell, and its energy is corrected for the rest of its way by calculating it and the slab apart. The run ends 60 fs after the last atom had 1 eV or was on its way out, or at a limit of time or steps. It goes on for up to 510 fs after the hardest collision while a halogen, or a projectile heavier than He, is driven in and most of the energy is potential, since it may then rebound. If a bond has changed, an atom other than H is over 2 Å from its place, or the slab has gained or lost an atom, it's then relaxed with its back held, which is a sudden quench.", "surface": "The slab was cut from the bulk crystal, with 7 atomic layers and an H-capped back. The lowest 2 layers and their H are held. For this impact it was repeated sideways, to 2 times the area and thickened by 2.7 Å of its crystal. The cell is Si₁₄₄F₁₆H₃₂, over 236 Å², and 13.2 Å thick. Here only 64 atoms count as its back, and the rest are free.", "known_errors": "This is one trajectory, and no yield or mean. The first collision changes smoothly with the aim and the energy, but what leaves and what damage stays can change wholly with a shift of a few tenths of an Å, as a real surface's vibrations would bring. The surface is undamaged, where one under a plasma is soon disordered. The electrons stay in their ground state, so an ion's neutralisation energy and any heating of the electrons are left out. Along the part of its path that lies no more than 1 Å outside the slab, Lindhard and Scharff's formula puts the projectile's loss to them at 1.3 eV (5% of its energy), which is only a rough guide for so slow an atom. The usual cells' sizes and frictions were tested with the learned potential NEP89 and a ZBL repulsion, on 780 impacts of Ar at 25 to 75 eV on 13 surfaces, against cells of about 800 to 1,500 atoms, which for the amorphous ones were wider but no deeper. The projectile's fate was the same in 97%, and the energy that it kept differed by a mean 0.4% of the impact's. Where either cell lost an atom off its top, both lost as many in about 70%. The counts of broken bonds differed by 28% of their mean. This sort of impact hasn't been checked against measurements.", "depths": "Depths count down from the host's top, which is the highest atom of its own elements in the slab at rest, outside any loose molecule, and are negative above that. Bonds are judged by distance.", "first_atoms_near_the_line_of_flight_in_r²SCAN": [{"atom": "F", "depth_Å": -1.51, "off_the_line_by_Å": 0.59, "bonded_to": "1 Si", "its_shortest_bond_Å": 1.61, "Bader_charge_e": -0.84}, {"atom": "Si", "depth_Å": 0.0, "off_the_line_by_Å": 0.1, "bonded_to": "3 Si and 1 F", "its_shortest_bond_Å": 1.61, "Bader_charge_e": 0.87}, {"atom": "Si", "depth_Å": 1.2, "off_the_line_by_Å": 1.95, "bonded_to": "4 Si", "its_shortest_bond_Å": 2.35}, {"atom": "Si", "depth_Å": 4.0, "off_the_line_by_Å": 1.18, "bonded_to": "4 Si", "its_shortest_bond_Å": 2.34}], "outcome_in_r²SCAN": "The F stays, and once relaxed lies 0.9 Å above the host's top, bonded to 1 Si (1.61 Å). Nothing leaves within 468 fs. Once relaxed, atoms of the slab that have moved by over 1 Å: 1 Si and 1 F (the deepest began level with the host's top). The furthest move is 1.31 Å. Bonds between its remaining atoms that are broken: 1 Si–Si. New ones: none.", "the_trajectory_in_r²SCAN": {"fs": 468, "steps": 263, "the_projectile's_greatest_depth_Å": -0.01, "its_closest_approaches_Å": {"F": 1.14, "Si": 1.31}, "greatest_kinetic_energy_of_one_of_the_slab's_atoms_eV": {"Si": {"in_the_trajectory": 5.88, "from_a_head-on_collision_of_two_free_atoms": 24.07}, "F": {"in_the_trajectory": 14.39, "from_a_head-on_collision_of_two_free_atoms": 25.0}}, "where_the_energy_is_at_the_end_eV": {"the_motion_of_all_that_left": 0.0, "the_motion_of_all_that_stayed": 8.0, "potential_energy": 6.17, "taken_up_by_friction": 11.03, "lost_by_the_total's_error": -0.19}, "some_steps": {"columns": ["fs", "the projectile's depth, Å", "its kinetic energy, eV", "its nearest atom, Å", "the slab's kinetic energy, eV", "the potential energy, eV"], "rows": [[0.6, -4.28, 25.24, "F 2.83", 0.0, -0.24], [4.5, -3.65, 25.16, "F 2.22", 0.0, -0.18], [8.5, -3.02, 24.04, "F 1.63", 0.02, 0.96], [12.8, -2.4, 14.87, "F 1.18", 1.59, 8.59], [16.9, -2.0, 9.65, "F 1.26", 8.24, 7.18], [18.7, -1.87, 10.2, "F 1.48", 12.16, 2.57], [24.9, -1.46, 11.65, "Si 1.88", 14.75, -1.39], [30.9, -1.04, 9.16, "Si 1.54", 14.07, 1.79], [85.0, -0.08, 0.54, "Si 1.75", 13.24, 10.91], [160.0, -1.04, 0.39, "Si 1.70", 6.1, 16.13], [329.3, -1.37, 1.42, "Si 1.69", 10.0, 6.57], [445.1, -0.27, 0.32, "Si 1.57", 8.23, 6.17]]}}, "the_hardest_collision": {"about": "The step with the greatest force on the projectile, before anything had left. Its potential energy counts from the slab at rest and the projectile far away, and is a single point in each method on r²SCAN's structures. ", "fs": 16.9, "depth_Å": -2.0, "nearest_atom": "F", "distance_Å": 1.26, "r²SCAN_force_eV_per_Å": 29.7, "the_projectile's_kinetic_energy_eV": 9.65, "potential_energy_eV": {"r²SCAN": 7.18, "r²SCAN+rVV10": 7.1, "PBEsol": 6.29, "RPBE": 7.32}, "the_methods'_spread": "1.03 eV, which is 4% of the impact's energy"}, "afterwards": {"about": "The slab was relaxed in r²SCAN to forces of 0.03 eV/Å, which can leave a few tenths of an eV of strain. The lasting energy is that of this slab over the untouched slab's and the free projectile's. The other methods' are single points on r²SCAN's structures. One k-point couples the damage to its periodic images, so each method's value includes +0.03 eV, by which a shifted 2×2 mesh changes r²SCAN's on the same structures.", "lasting_energy_eV (negative is downhill)": {"r²SCAN": -3.81, "r²SCAN+rVV10": -3.9, "PBEsol": -4.03, "RPBE": -3.44}, "methods_on_its_sign": "they agree", "starting_places_with_no_like_atom_within_1_Å": "1 Si and 1 F", "net_moment_before_and_after_μB": [0.0, 1.0], "the_projectile's_place": "0.46 -0.58 0.94", "the_furthest_moves_of_over_1_Å": ["F from -0.48 0.35 1.51 to -1.36 1.24 1.12", "Si from 1.62 -1.74 0.00 to 2.47 -2.61 -0.04"]}, "starting_structure": {"about": "36 atoms at and beneath the first contact, relaxed in r²SCAN. All places are in Cartesian Å, with x and y from the aim, and z from the host's top. The line of flight crosses x = y = 0 at z = 0.00.", "cell": [[10.872, 10.872, 0.0], [-10.872, 10.872, 0.0], [0.0, 0.0, 27.2]], "r²SCAN_gap_on_these_k-points_eV": 1.16, "atoms": ["F 1.99 -2.12 1.52", "F 4.71 0.59 1.52", "F -3.45 3.31 1.52", "F -0.73 -4.84 1.52", "F -0.48 0.35 1.51", "F 2.24 3.06 1.51", "F -3.20 -2.37 1.51", "Si -0.09 -0.03 0.00", "Si 1.62 -1.74 0.00", "Si 2.62 2.68 0.00", "Si -2.81 -2.75 0.00", "Si 4.33 0.97 0.00", "Si -1.10 -4.46 0.00", "Si -3.82 3.69 0.00", "Si 3.42 -0.83 -1.19", "Si -2.01 4.60 -1.19", "Si -4.73 1.88 -1.19", "Si 0.82 1.77 -1.20", "Si -1.90 -0.95 -1.20", "Si 0.71 -3.55 -1.20", "Si 3.54 4.49 -1.20", "Si -4.62 -3.66 -1.20", "Si -0.60 3.19 -2.46", "Si -3.31 0.47 -2.46", "Si 4.84 -2.25 -2.46", "Si 2.12 -4.97 -2.46", "Si 2.12 0.47 -2.67", "Si -0.59 -2.25 -2.67", "Si -1.95 1.83 -3.85", "Si 0.77 4.54 -3.85", "Si -4.67 -0.89 -3.85", "Si 0.77 -0.89 -4.00", "Si 3.48 1.83 -4.00", "Si -1.95 -3.61 -4.00", "Si -0.62 0.49 -5.28", "Si 2.15 -2.28 -5.28"]}, "run_times": ["r²SCAN relaxation in VASP (192 atoms): 1,748 s on 32 vCPUs (AMD EPYC).", "single points of a free atom or molecule in VASP, in several spin states (r²SCAN) (1 atoms): 80 s on 16 vCPUs (AMD EPYC).", "a leg of a r²SCAN trajectory in VASP, 12 runs (193 atoms): 3,779 to 12,042 s each on 32 vCPUs (AMD EPYC, Intel Xeon).", "single points in VASP (r²SCAN, r²SCAN+rVV10, PBEsol, RPBE), 3 runs (192 to 193 atoms): 603 to 5,435 s each on 32 vCPUs (AMD EPYC, Intel Xeon).", "single points of a free atom or molecule in VASP, in several spin states (r²SCAN, r²SCAN+rVV10, PBEsol, RPBE) (1 atoms): 267 s on 16 vCPUs (AMD EPYC).", "r²SCAN relaxation in VASP, after an impact (193 atoms): 13,530 s on 32 vCPUs (AMD EPYC).", "single point in VASP (r²SCAN), 2 runs (192 to 193 atoms): 1,005 to 1,455 s each on 32 vCPUs (AMD EPYC).", "r²SCAN single point in VASP, with Bader's charges by critic2 (192 atoms): 302 s on 32 vCPUs (Intel Xeon)."]}